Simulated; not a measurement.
{"material": "R-3m PtCoO₂(0001) on P-3m1 CaZn₂P₂(10-11)", "family": "metals on semiconductors and insulators", "design": {"substrate": "CaZn2P2", "film": "PtCoO2", "fit": 1}, "method": "One abrupt interface between two stoichiometric slabs in vacuum, at 0 K, with the film strained to the substrate. Indices are on the axes of each space group's standard setting. Each crystal was relaxed beforehand in r²SCAN+rVV10 in VASP. The learned potential PET-MAD ranked its faces and endings, and with D3 chose the arrangement, and but for magnetic metals and some other magnets set the film's thinning and inner displacements and each slab's far face, which DFT holds as they are. r²SCAN+rVV10 in our DFT code (PAW, 480 eV, dipole correction) relaxed up to 6 Å on each side of the interface, and the same atoms of each slab alone, for up to three pairs of endings. The values are those of the pair with the highest work of separation less the cost of its two cuts, which is the potential's less what the bare slabs gain in DFT. Band edges are those of the unstrained bulk crystals in HSE06, plus any spin–orbit shift from r²SCAN in VASP, lined up by the atoms' potentials in each slab's middle, and followed to the interface along any field there.", "check_against_measurements": {"summary": "The barriers were compared with published measurements on 249 pairs, whatever face was measured and with a pair's two barriers related by its measured gap, and were 0.45 eV off for electrons and 0.53 for holes (root mean square), with the largest misses on wide gaps. Their differences between two substrates under one metal beat predicting none, though for electrons only narrowly without the gaps of over 5 eV, but those between two metals on one substrate didn't: they were 0.44 eV off against 0.38, though 70% of those measured at 0.2 eV or more had the right sign. The works were compared with those of 62 pairs, mostly from liquid drops on ceramics or glass and then raised by 28% (the median by which the solid metals' calculated surface energies exceed their liquids' measured surface tensions), and were 0.76 J/m² too high on average, most of all on nitrides, SiC and diamond, and their differences were worse than predicting none (1.04 against 0.54 J/m²). The dipole is unchecked. Where two metals' barriers were calculated to differ by 0.65 eV or more, the measured difference was typically a third of that, so a ranking of metals is the calculation's, and may not hold in real contacts. The 25 electron barriers that were calculated at 0.6 eV or less, with 1.5 eV or more for holes, were 0.5 eV too low on average. About a fifth of the library was added after this comparison: most of its magnets, ordered alloys and semimetals, every crystal of over 24 atoms, and those with Pr, Nd or a noble gas. Eleven electron barriers with those metals, seven of them Cr's, were then 0.77 eV off, or 0.43 without Cr on BN, which was 2.2 eV too low. Three more were stopped unfinished.", "properties": {"electron barrier": {"bar": "missed, with an error in a change of substrate of 0.63 eV, against a bar of 0.40 and 1.31 for predicting no change", "least_change_taken_as_resolved": "0.65 eV"}, "hole barrier": {"bar": "missed, with an error in a change of substrate of 0.80 eV, against a bar of 0.40 and 1.71 for predicting no change", "least_change_taken_as_resolved": "0.8 eV"}}, "failed": {"a barrier's change between two metals on one substrate": "an error of 0.44 eV, against a bar of 0.40 and 0.38 for predicting no change", "work of separation": "an error in a change of 1.04 J/m², against a bar of 0.45 and 0.54 for predicting no change"}}, "known_limit": "Against measurements of liquid metals on crystals with a gap, this method's works of separation did worse than predicting no change. They are those of ideal, clean faces, and can be many times the measured ones, above all on diamond, SiC and nitrides.", "warnings": ["Nothing tests how far the two crystals would react in time, or whether this interface could be grown. Other faces, endings or oxygen contents can give very different values."], "substrate": {"formula": "CaZn2P2", "space_group": "P-3m1", "lattice_lengths_A": [4.004, 4.004, 6.79], "face": "(10-11)", "cells_in_the_ending": 1, "outer_planes_before_relaxing": "Zn, CaP at 0.8 Å, P at 1.1 Å, Zn at 1.9 Å", "on_the_relaxed_bare_face": "each element's outermost atom lies at a depth of 0.0 Å for Zn, 0.1 Å for P and 0.4 Å for Ca", "hse06_gap_eV": 1.5, "r2scan_rvv10_gap_without_spin_orbit_coupling_eV": 1.08, "spin_orbit_coupling_included": true, "bare_ionisation_energy_eV": 4.21, "bare_electron_affinity_eV": 2.71}, "film": {"formula": "PtCoO2", "space_group": "R-3m", "lattice_lengths_A": [2.815, 2.815, 17.819], "face": "(0001)", "cells_in_the_ending": 1, "outer_planes_before_relaxing": "Pt, O at 2.0 Å, Co at 3.0 Å", "on_the_relaxed_bare_face": "each element's outermost atom lies at a depth of 0.0 Å for Pt, 2.1 Å for O and 3.1 Å for Co", "note": "The lattice lengths are the unstrained crystal's, and the bare levels the strained film's.", "bare_work_function_eV": 5.48}, "fit": "14 cells of PtCoO₂(0001) on 3 of CaZn₂P₂(10-11), with [7-2-50] along [1-10-1], in 91.6 Å² and 232 atoms; the film is strained by −0.3% and −4.4% in the plane and +1.1% along its normal", "values": {"electron_barrier_eV": 0.59, "hole_barrier_eV": 0.9, "work_of_separation_J_per_m2": 3.17, "shortest_distance_across_A": 2.26, "interface_dipole_eV": 2.18}, "standard_errors": {}, "definitions": {"electron_barrier_eV": "The substrate's conduction edge less the Fermi level.", "hole_barrier_eV": "The Fermi level less the substrate's valence edge.", "work_of_separation_J_per_m2": "The energy to part the interface into two relaxed slabs, with the film still strained.", "shortest_distance_across_A": "The shortest distance between an atom of the substrate and one of the film.", "interface_dipole_eV": "How far joining raises the film's levels against the substrate's, from where a common vacuum level puts them."}, "search": ["the learned potential PET-MAD, with D3's dispersion, relaxed 32 placings of 2 pairs of endings, and has a work of separation of 3.02 J/m² for this one", "CaZn₂P₂ ends, before relaxing and in one cell of its face, in Zn, CaP at 0.8 Å, P at 1.1 Å, Zn at 1.9 Å", "PtCoO₂ ends, before relaxing and in one cell of its face, in Pt, O at 2.0 Å, Co at 3.0 Å"], "other_endings": ["in the same DFT with PtCoO₂ ending in O, Co at 1.0 Å, O at 1.9 Å, which ranks 1.20 J/m² behind: electron barrier 1.50 eV, hole barrier 0.00 eV, dipole +3.72 eV and work of separation 2.04 J/m², with a bare work function of 7.93 eV for PtCoO₂ and O–Zn nearest across (its joined cell's furthest atom, of Ca, moved 1.26 Å; less sure, for charge in r²SCAN's own bands and a rearranged joined cell)"], "bonding": "shortest distance across 2.26 Å (Pt–P, the film's atom first); contacts within 1.17 times their covalent radii and 0.7 Å of both atoms' shortest: Pt–P 14.2 per nm² at 2.26–2.48 Å, Pt–Zn 8.7 per nm² at 2.47–2.99 Å, Pt–Ca 7.6 per nm² at 2.65–3.05 Å", "structure": {"cell_A": [[-6.006, -7.624, 0.0], [6.006, -7.624, 0.0], [0.0, 0.0, 48.0]], "symbols": "Zn P Ca P Zn Zn P Ca P Zn Zn P Ca P Zn Zn P Ca P Zn Zn P Ca P Zn Zn P Ca P Zn Zn P Ca P Zn Zn P Ca P Zn Zn P Ca P Zn Zn P Ca P Zn Zn P Ca P Zn Zn P Ca P Zn Zn P Ca P Zn Zn P Ca P Zn Zn P Ca P Zn Zn P Ca P Zn Zn P Ca P Zn Zn P Ca P Zn Zn P Ca P Zn Zn P Ca P Zn Zn P Ca P Zn Zn P Ca P Zn Zn P Ca P Zn Zn P Ca P Zn O Co O Pt O Co O Pt O Co O Pt O Co O Pt O Co O Pt O Co O Pt O Co O Pt O Co O Pt O Co O Pt O Co O Pt O Co O Pt O Co O Pt O Co O Pt O Co O Pt O Co O Pt O Co O Pt O Co O Pt O Co O Pt O Co O Pt O Co O Pt O Co O Pt O Co O Pt O Co O Pt O Co O Pt O Co O Pt O Co O Pt O Co O Pt O Co O Pt", "substrate_atoms": 120, "positions_from_the_learned_potential_A": [[-0.0, -6.7, 6.84], [-2.0, -5.52, 7.0], [-0.0, -3.42, 7.28], [4.0, -8.96, 7.42], [-0.0, -0.29, 8.29], [-2.0, -5.15, 9.41], [-0.0, -3.97, 10.13], [4.0, -9.47, 10.36], [-2.0, -7.36, 10.61], [0.0, -6.19, 11.27], [0.0, -3.53, 12.51], [4.0, -10.0, 13.22], [0.0, -0.26, 13.44], [0.0, -5.77, 13.65], [-2.0, -4.61, 14.36], [4.0, -9.58, 15.6], [0.0, -0.8, 16.31], [0.0, -6.31, 16.52], [-2.0, -4.19, 16.74], [0.0, -3.04, 17.45], [-0.0, -0.38, 18.69], [0.0, -6.85, 19.4], [-2.0, -4.73, 19.61], [-0.0, -2.61, 19.83], [4.0, -9.08, 20.54], [-0.0, -6.42, 21.78], [-2.0, -5.27, 22.48], [0.0, -3.15, 22.7], [4.0, -8.66, 22.92], [-2.0, -7.51, 23.63], [-1.97, -4.8, 24.84], [0.03, -3.7, 25.66], [4.0, -9.22, 25.84], [-1.99, -7.04, 25.96], [0.01, -5.91, 26.75], [0.06, -3.1, 28.05], [3.99, -9.73, 28.8], [-2.05, -7.5, 28.71], [0.03, -5.51, 29.27], [-2.13, -4.37, 29.05], [4.0, -6.7, 6.84], [2.0, -5.52, 7.0], [-2.01, -11.05, 7.28], [-4.01, -8.96, 7.42], [-2.0, -7.92, 8.29], [2.0, -5.15, 9.41], [-2.0, -11.59, 10.13], [-4.01, -9.47, 10.36], [2.0, -7.36, 10.61], [4.0, -6.19, 11.27], [-2.0, -11.15, 12.51], [-4.0, -10.0, 13.22], [-2.0, -7.88, 13.44], [4.0, -5.77, 13.65], [2.0, -4.61, 14.36], [-4.0, -9.58, 15.6], [-2.0, -8.42, 16.31], [4.0, -6.31, 16.52], [2.0, -4.19, 16.74], [-2.0, -10.66, 17.45], [-2.0, -8.0, 18.69], [4.0, -6.85, 19.4], [2.0, -4.73, 19.61], [-2.0, -10.24, 19.83], [-4.0, -9.08, 20.54], [4.0, -6.42, 21.78], [2.0, -5.27, 22.48], [-2.0, -10.78, 22.7], [-4.0, -8.66, 22.92], [2.0, -7.51, 23.63], [2.0, -4.83, 24.83], [-1.98, -11.33, 25.54], [-3.98, -9.19, 25.81], [2.01, -7.05, 25.99], [4.01, -5.88, 26.79], [-1.88, -10.76, 27.84], [-3.8, -9.66, 28.72], [1.91, -7.7, 28.72], [3.98, -5.92, 29.4], [2.11, -4.33, 29.08], [-4.0, -6.7, 6.84], [-0.0, -13.14, 7.0], [2.0, -11.05, 7.28], [-0.0, -8.96, 7.42], [2.0, -7.92, 8.29], [0.0, -12.77, 9.41], [2.0, -11.59, 10.13], [-0.0, -9.47, 10.36], [-0.0, -14.98, 10.61], [-4.0, -6.19, 11.27], [2.0, -11.15, 12.51], [0.0, -10.0, 13.22], [2.0, -7.88, 13.44], [-4.0, -5.77, 13.65], [0.0, -12.24, 14.36], [0.0, -9.58, 15.6], [2.0, -8.42, 16.31], [-4.0, -6.31, 16.52], [0.0, -11.81, 16.74], [2.0, -10.66, 17.45], [2.0, -8.0, 18.69], [-4.0, -6.85, 19.4], [0.0, -12.35, 19.61], [2.0, -10.24, 19.83], [0.0, -9.08, 20.54], [-4.0, -6.42, 21.78], [0.0, -12.89, 22.48], [2.0, -10.78, 22.7], [-0.0, -8.66, 22.92], [0.0, -15.13, 23.63], [0.0, -12.46, 24.81], [1.99, -11.33, 25.59], [0.0, -9.17, 25.77], [-0.03, -14.69, 25.98], [-4.02, -5.92, 26.63], [1.86, -10.71, 27.94], [-0.15, -9.56, 29.34], [-5.95, -7.69, 28.72], [-4.06, -5.63, 29.12], [-0.09, -12.07, 29.02], [-2.36, -11.01, 41.16], [-3.36, -9.76, 40.26], [-4.35, -8.51, 39.22], [-4.36, -8.5, 37.25], [-4.36, -8.5, 35.26], [-2.36, -11.05, 34.27], [-3.35, -9.8, 33.22], [-3.45, -9.75, 31.04], [-2.79, -8.29, 41.16], [-3.79, -7.03, 40.26], [1.22, -13.41, 39.22], [1.22, -13.4, 37.25], [1.22, -13.39, 35.25], [-2.79, -8.34, 34.25], [-3.78, -7.11, 33.25], [-3.85, -7.02, 31.07], [-5.37, -7.2, 41.16], [-0.36, -13.57, 40.26], [-1.35, -12.32, 39.22], [-1.36, -12.32, 37.25], [-1.36, -12.3, 35.26], [-5.35, -7.25, 34.27], [-0.32, -13.63, 33.29], [-0.41, -13.58, 31.17], [0.21, -12.1, 41.16], [-0.79, -10.85, 40.26], [-1.78, -9.6, 39.22], [-1.79, -9.59, 37.25], [-1.78, -9.58, 35.25], [0.22, -12.15, 34.26], [-0.79, -10.91, 33.29], [-0.76, -10.86, 31.19], [-0.22, -9.38, 41.16], [-1.22, -8.12, 40.26], [-2.21, -6.87, 39.22], [-2.22, -6.87, 37.25], [-2.23, -6.86, 35.25], [-0.2, -9.42, 34.26], [-1.22, -8.16, 33.3], [-1.15, -8.28, 31.17], [-0.65, -6.66, 41.16], [-1.64, -5.4, 40.26], [-2.64, -4.15, 39.22], [-2.64, -4.15, 37.25], [-2.64, -4.15, 35.24], [-0.64, -6.71, 34.27], [-1.65, -5.47, 33.28], [-1.58, -5.53, 31.18], [-3.22, -5.57, 41.16], [1.79, -11.94, 40.26], [0.79, -10.69, 39.22], [0.79, -10.68, 37.25], [0.79, -10.67, 35.25], [-3.22, -5.62, 34.25], [1.8, -11.96, 33.26], [1.85, -12.03, 31.15], [2.36, -10.47, 41.16], [1.36, -9.21, 40.26], [0.36, -7.96, 39.22], [0.36, -7.96, 37.25], [0.36, -7.95, 35.26], [2.38, -10.52, 34.26], [1.4, -9.26, 33.29], [1.36, -9.27, 31.14], [1.93, -7.75, 41.16], [0.93, -6.49, 40.26], [-0.06, -5.24, 39.22], [-0.07, -5.24, 37.25], [-0.08, -5.22, 35.25], [1.95, -7.8, 34.28], [0.96, -6.57, 33.3], [0.89, -6.5, 31.2], [1.5, -5.02, 41.16], [0.5, -3.77, 40.26], [-0.49, -2.52, 39.22], [-0.5, -2.51, 37.25], [-0.5, -2.52, 35.25], [1.5, -5.06, 34.27], [0.51, -3.8, 33.27], [0.48, -3.84, 31.13], [1.07, -2.3, 41.16], [0.07, -1.04, 40.26], [5.08, -7.42, 39.22], [5.08, -7.41, 37.25], [5.08, -7.41, 35.26], [1.08, -2.34, 34.26], [0.08, -1.09, 33.34], [0.08, -1.15, 31.2], [-1.08, -3.93, 41.16], [-2.07, -2.68, 40.26], [2.94, -9.05, 39.22], [2.93, -9.05, 37.25], [2.94, -9.05, 35.26], [-1.07, -3.98, 34.24], [-2.06, -2.73, 33.22], [3.92, -10.23, 31.09], [4.5, -8.84, 41.16], [3.5, -7.58, 40.26], [2.51, -6.33, 39.22], [2.5, -6.32, 37.25], [2.5, -6.31, 35.26], [4.51, -8.89, 34.27], [3.51, -7.65, 33.3], [3.51, -7.57, 31.11], [4.07, -6.11, 41.16], [3.07, -4.86, 40.26], [2.08, -3.61, 39.22], [2.07, -3.6, 37.25], [2.07, -3.59, 35.25], [4.08, -6.16, 34.27], [3.07, -4.88, 33.31], [3.12, -4.9, 31.27]], "relaxed_positions_A": [[-0.0, -6.7, 6.84], [-2.0, -5.52, 7.0], [-0.0, -3.42, 7.28], [4.0, -8.96, 7.42], [-0.0, -0.29, 8.29], [-2.0, -5.15, 9.41], [-0.0, -3.97, 10.13], [4.0, -9.47, 10.36], [-2.0, -7.36, 10.61], [0.0, -6.19, 11.27], [0.0, -3.53, 12.51], [4.0, -10.0, 13.22], [0.0, -0.26, 13.44], [0.0, -5.77, 13.65], [-2.0, -4.61, 14.36], [4.0, -9.58, 15.6], [0.0, -0.8, 16.31], [0.0, -6.31, 16.52], [-2.0, -4.19, 16.74], [0.0, -3.04, 17.45], [0.0, -0.38, 18.69], [0.0, -6.85, 19.4], [-2.0, -4.73, 19.61], [0.0, -2.61, 19.83], [4.0, -9.08, 20.54], [0.0, -6.42, 21.78], [-2.0, -5.27, 22.48], [0.0, -3.15, 22.7], [4.0, -8.66, 22.92], [-2.0, -7.51, 23.63], [-1.98, -4.8, 24.85], [0.02, -3.7, 25.67], [3.99, -9.19, 25.84], [-2.0, -7.02, 25.97], [0.02, -5.9, 26.8], [0.06, -3.08, 28.04], [4.0, -9.78, 28.83], [-2.05, -7.52, 28.74], [0.06, -5.54, 29.38], [-2.18, -4.41, 29.1], [4.0, -6.7, 6.84], [2.0, -5.52, 7.0], [-2.01, -11.05, 7.28], [-4.01, -8.96, 7.42], [-2.0, -7.92, 8.29], [2.0, -5.15, 9.41], [-2.0, -11.59, 10.13], [-4.01, -9.47, 10.36], [2.0, -7.36, 10.61], [4.0, -6.19, 11.27], [-2.0, -11.15, 12.51], [-4.0, -10.0, 13.22], [-2.0, -7.88, 13.44], [4.0, -5.77, 13.65], [2.0, -4.61, 14.36], [-4.0, -9.58, 15.6], [-2.0, -8.42, 16.31], [4.0, -6.31, 16.52], [2.0, -4.19, 16.74], [-2.0, -10.66, 17.45], [-2.0, -8.0, 18.69], [4.0, -6.85, 19.4], [2.0, -4.73, 19.61], [-2.0, -10.24, 19.83], [-4.0, -9.08, 20.54], [4.0, -6.42, 21.78], [2.0, -5.27, 22.48], [-2.0, -10.78, 22.7], [-4.0, -8.66, 22.92], [2.0, -7.51, 23.63], [1.99, -4.82, 24.85], [-2.01, -11.3, 25.52], [-3.98, -9.17, 25.82], [2.01, -7.04, 25.99], [4.0, -5.83, 26.88], [-1.9, -10.73, 27.82], [-3.84, -9.7, 28.79], [1.94, -7.7, 28.73], [3.99, -6.0, 29.49], [2.13, -4.41, 29.01], [-4.0, -6.7, 6.84], [-0.0, -13.14, 7.0], [2.0, -11.05, 7.28], [-0.0, -8.96, 7.42], [2.0, -7.92, 8.29], [0.0, -12.77, 9.41], [2.0, -11.59, 10.13], [-0.0, -9.47, 10.36], [-0.0, -14.98, 10.61], [-4.0, -6.19, 11.27], [2.0, -11.15, 12.51], [0.0, -10.0, 13.22], [2.0, -7.88, 13.44], [-4.0, -5.77, 13.65], [0.0, -12.24, 14.36], [0.0, -9.58, 15.6], [2.0, -8.42, 16.31], [-4.0, -6.31, 16.52], [0.0, -11.81, 16.74], [2.0, -10.66, 17.45], [2.0, -8.0, 18.69], [-4.0, -6.85, 19.4], [0.0, -12.35, 19.61], [2.0, -10.24, 19.83], [0.0, -9.08, 20.54], [-4.0, -6.42, 21.78], [0.0, -12.89, 22.48], [2.0, -10.78, 22.7], [0.0, -8.66, 22.92], [0.0, -15.13, 23.63], [-0.02, -12.44, 24.83], [1.99, -11.31, 25.59], [-0.01, -9.16, 25.79], [-0.04, -14.66, 25.98], [-4.03, -5.89, 26.67], [1.83, -10.69, 27.93], [-0.12, -9.59, 29.36], [-5.96, -7.69, 28.71], [-4.11, -5.66, 29.24], [-0.13, -12.08, 28.98], [-2.34, -11.02, 41.22], [-3.34, -9.76, 40.31], [-4.33, -8.51, 39.28], [-4.34, -8.51, 37.31], [-4.34, -8.51, 35.31], [-2.34, -11.05, 34.31], [-3.33, -9.81, 33.27], [-3.4, -9.75, 31.07], [-2.77, -8.29, 41.22], [-3.77, -7.04, 40.31], [1.25, -13.41, 39.28], [1.24, -13.41, 37.31], [1.24, -13.39, 35.3], [-2.77, -8.35, 34.3], [-3.76, -7.12, 33.29], [-3.8, -7.04, 31.14], [-5.34, -7.21, 41.22], [-0.33, -13.57, 40.31], [-1.33, -12.32, 39.28], [-1.33, -12.32, 37.31], [-1.33, -12.31, 35.3], [-5.33, -7.26, 34.32], [-0.3, -13.64, 33.32], [-0.37, -13.61, 31.21], [0.24, -12.11, 41.22], [-0.76, -10.85, 40.31], [-1.76, -9.6, 39.28], [-1.76, -9.6, 37.31], [-1.76, -9.59, 35.3], [0.25, -12.15, 34.3], [-0.77, -10.91, 33.32], [-0.7, -10.86, 31.2], [-0.19, -9.38, 41.22], [-1.19, -8.13, 40.31], [-2.19, -6.88, 39.28], [-2.19, -6.87, 37.31], [-2.2, -6.87, 35.3], [-0.18, -9.43, 34.31], [-1.2, -8.17, 33.35], [-1.13, -8.25, 31.19], [-0.62, -6.66, 41.22], [-1.62, -5.4, 40.31], [-2.61, -4.15, 39.28], [-2.62, -4.15, 37.31], [-2.62, -4.16, 35.3], [-0.62, -6.71, 34.32], [-1.62, -5.47, 33.32], [-1.56, -5.51, 31.22], [-3.2, -5.57, 41.22], [1.81, -11.94, 40.31], [0.82, -10.69, 39.28], [0.81, -10.68, 37.31], [0.81, -10.68, 35.3], [-3.19, -5.62, 34.29], [1.83, -11.97, 33.3], [1.86, -12.02, 31.2], [2.38, -10.47, 41.22], [1.38, -9.22, 40.31], [0.39, -7.97, 39.28], [0.38, -7.96, 37.31], [0.38, -7.96, 35.31], [2.4, -10.52, 34.3], [1.42, -9.27, 33.34], [1.38, -9.25, 31.17], [1.95, -7.75, 41.22], [0.95, -6.49, 40.31], [-0.04, -5.24, 39.28], [-0.05, -5.24, 37.31], [-0.05, -5.23, 35.3], [1.97, -7.81, 34.33], [0.98, -6.57, 33.34], [0.94, -6.53, 31.26], [1.52, -5.03, 41.22], [0.52, -3.77, 40.31], [-0.47, -2.52, 39.28], [-0.48, -2.52, 37.31], [-0.47, -2.52, 35.3], [1.52, -5.07, 34.31], [0.53, -3.8, 33.3], [0.51, -3.85, 31.14], [1.09, -2.3, 41.22], [0.1, -1.05, 40.31], [5.11, -7.42, 39.28], [5.1, -7.42, 37.31], [5.1, -7.41, 35.31], [1.1, -2.34, 34.3], [0.1, -1.09, 33.37], [0.11, -1.15, 31.13], [-1.05, -3.94, 41.22], [-2.05, -2.68, 40.31], [2.96, -9.06, 39.28], [2.96, -9.05, 37.31], [2.95, -9.06, 35.31], [-1.05, -3.98, 34.29], [-2.04, -2.73, 33.27], [3.95, -10.26, 31.12], [4.52, -8.84, 41.22], [3.53, -7.58, 40.31], [2.53, -6.33, 39.28], [2.53, -6.33, 37.31], [2.53, -6.31, 35.31], [4.54, -8.9, 34.32], [3.54, -7.66, 33.34], [3.54, -7.59, 31.17], [4.1, -6.12, 41.22], [3.1, -4.86, 40.31], [2.1, -3.61, 39.28], [2.1, -3.61, 37.31], [2.09, -3.6, 35.3], [4.11, -6.17, 34.31], [3.09, -4.89, 33.34], [3.14, -4.87, 31.26]], "largest_force_eV_per_A": 0.039}, "run_times": ["structure search with the learned potential PET-MAD and D3 (232 atoms): 493 s on 16 vCPUs (AMD EPYC).", "r²SCAN+rVV10 potentials and edges of a bulk crystal in our DFT code (5 atoms): 6 s on 16 vCPUs (AMD EPYC).", "HSE06 band edges of a bulk crystal in our DFT code (5 atoms): 8 s on 16 vCPUs (AMD EPYC).", "r²SCAN+rVV10 relaxation of a slab in our DFT code, 5 runs (112 to 232 atoms): 119 to 1,469 s each on 16 vCPUs (AMD EPYC, Intel Xeon).", "r²SCAN+rVV10 single point of a slab in our DFT code, 2 runs (232 atoms): 436 to 439 s each on 60 vCPUs (AMD EPYC).", "r²SCAN+rVV10 single point of a slab in our DFT code, 3 runs (112 to 120 atoms): 131 to 162 s each on 16 vCPUs (AMD EPYC)."]}